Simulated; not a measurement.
{"formula": "Nb3PoBr7", "space_group": "P3m1", "property": "effective masses", "method": {"name": "r²SCAN+rVV10 without spin–orbit coupling or phonons, as the bare bands' conductivity masses, averaged over each edge's carriers at 300 K", "program": "The DFT code and BoltzTraP2 26.3.1"}, "notes": ["A carrier's mass is the harmonic mean over directions.", "The distance to the next band is the least at one k-point, among the states within 0.1 eV of the edge.", "Spin–orbit coupling on its heavy atoms can change the masses markedly.", "The remaining notes are on the crystal's structure and ground state.", "Nearly all the compounds of Po from which the hull is built are copies of like elements' compounds, so a missing competing phase is likelier than usual."], "caution": "Some of these results are doubtful; see the notes after them.", "values": {"electron_mass_mₑ": 2.9, "electron_masses_by_direction_mₑ": {"in the ab plane": 9.5, "along c": 1.2}, "electron_density_of_states_mass_mₑ": 6.4, "effective_density_of_conduction_states_at_300_K_per_cm3": 4.1e+20, "conduction_bottom_at": "M", "distance_to_the_next_conduction_band_eV": 0.63, "hole_mass_mₑ": 9.0, "hole_masses_by_direction_mₑ": {"in the ab plane": 14, "along c": 5.2}, "hole_density_of_states_mass_mₑ": 11, "effective_density_of_valence_states_at_300_K_per_cm3": 9.8e+20, "valence_top_at": "M", "distance_to_the_next_valence_band_eV": 0.0}, "structure": {"cell": {"a": 7.199, "c": 6.854}, "sites": [["Nb", "3d", 0.1366, 0.8634, 0], ["Po", "1a", 0, 0, 0.3213], ["Br", "1b", "1/3", "2/3", 0.7891], ["Br", "3d", 0.5006, 0.4994, 0.2057], ["Br", "3d", 0.8311, 0.1689, 0.7548]], "relaxed_in": "r²SCAN+rVV10", "starting_structure": "a guess, made by putting other elements into another crystal's structure, with its cell estimated from like compounds, by learned potentials and a fit to DFT's volumes"}, "ground_state": {"method": "r²SCAN+rVV10", "program": "dft", "energy_above_hull_meV_per_atom": 11, "magnetic_order": "none"}, "notes_on_the_results": {"notes": ["The gap of these bands, 0.80 eV, is well under HSE06's with spin–orbit coupling, 1.34, so their edges may be other states than the real ones, or have other shapes.", "The remaining notes are on the crystal's structure and ground state.", "The crystal lies 11 meV per atom above another structure of this formula, one built by analogy with a form of Nb₃TeCl₇, in space group P-3m1.", "Spin–orbit coupling narrows the gap in r²SCAN+rVV10 little, if at all. In our tests on such compounds of Pb, Bi or Po, that gap was typically 20 to 30% narrower than HSE06's, which may itself be too wide."], "on_the_method": {"known_error": "We have no test on bands as narrow as its holes', whose masses depend strongly on the functional, and whose real carriers often hop as small polarons."}}, "run_times": {"this_property": ["r²SCAN+rVV10 single point with band energies, 5 runs (11 atoms, 5×5×5 k-mesh): from 13 s (bands at 27 k-points) to 43 s (bands at 320 k-points) on 16 vCPUs, summing to 2.5 min.", "BoltzTraP2, band interpolation and Boltzmann transport (11 atoms, 3 bands, 406 irreducible k-points): 3 s on 4 vCPUs (AMD EPYC).", "Together these used 39 vCPU-minutes."]}}